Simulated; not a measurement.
{"series": "Adsorption of the compounds MBr4 on Si(100)-(2×1), with one H on each dimer atom", "what_changes": "the central atom M", "about": "These values are gathered from the members' own records, and the series may have further members that aren't given here. A pair of members is compared in the methods that have both. The methods disagree on it if two put it in opposite orders, each by more than any stated margin, and it's otherwise too close to tell if one is within that margin. Signs are counted likewise. A percentage is null where the mean size is within the margin. Agreement between methods doesn't show that they're right.", "quantities": [{"quantity": "adsorption energy, in eV", "methods_and_checks": ["Plane-wave PAW DFT, with one adsorbate in a periodic slab's cell. A learned potential proposed the poses, r²SCAN+rVV10 relaxed the best, and the other functionals took its lowest structure, which they relaxed again on metals and left as it was elsewhere, so another form may be lower in them. Each value is for the lowest structure found in which the adsorbate stays whole, counted from the clean slab and the free adsorbate, and is negative for binding. A member that reacted in every start, or in effect in its lowest structure, is missing. Reactions weren't searched for and no barrier was calculated, so a member with no remark on a lower product may be only metastable too. Members can also differ in their cell, as each one's coverage shows, and unlike surfaces in their slab's thickness and in how fully they're ended."], "members": [{"member": "SiBr4", "note": "0.8 per nm²; no bond to the surface; its class is unchecked against measurements", "r²SCAN+rVV10": -0.36, "rev-vdW-DF2": -0.36, "RPBE-D3": -0.39, "HSE06-D3": -0.58, "ωB97M-V": -0.47}, {"member": "TiBr4", "note": "0.8 per nm²; no bond to the surface; its class is unchecked against measurements", "r²SCAN+rVV10": -0.39, "rev-vdW-DF2": -0.38, "RPBE-D3": -0.46, "HSE06-D3": -0.65, "ωB97M-V": -0.5}, {"member": "HfBr4", "note": "0.8 per nm²; Hf partly bonded to the surface's H at 2.37 Å; its class is unchecked against measurements", "r²SCAN+rVV10": -0.46, "rev-vdW-DF2": -0.43, "RPBE-D3": -0.48, "HSE06-D3": -0.77, "ωB97M-V": -0.6}], "agreement": {"margin": 0.05, "all methods": {"on_each_member's_sign": {"agree": 3, "disagree": 0}, "on_each_pair's_order": {"agree": 1, "disagree": 0, "too_close_to_tell": 2}}, "rev-vdW-DF2 against r²SCAN+rVV10": {"on_each_member's_sign": {"agree": 3, "disagree": 0}, "on_each_pair's_order": {"agree": 1, "disagree": 0, "too_close_to_tell": 2}, "mean_difference": 0.0133, "mean_absolute_difference_as_percent_of_the_mean_size": 3.3, "mean_absolute_difference_in_changes_between_members_as_percent_of_their_mean_size": 30.0}, "RPBE-D3 against r²SCAN+rVV10": {"on_each_member's_sign": {"agree": 3, "disagree": 0}, "on_each_pair's_order": {"agree": 1, "disagree": 0, "too_close_to_tell": 2}, "mean_difference": -0.04, "mean_absolute_difference_as_percent_of_the_mean_size": 9.9, "mean_absolute_difference_in_changes_between_members_as_percent_of_their_mean_size": 50.0}, "HSE06-D3 against r²SCAN+rVV10": {"on_each_member's_sign": {"agree": 3, "disagree": 0}, "on_each_pair's_order": {"agree": 2, "disagree": 0, "too_close_to_tell": 1}, "mean_difference": -0.263, "mean_absolute_difference_as_percent_of_the_mean_size": 65.3, "mean_absolute_difference_in_changes_between_members_as_percent_of_their_mean_size": 90.0}, "ωB97M-V against r²SCAN+rVV10": {"on_each_member's_sign": {"agree": 3, "disagree": 0}, "on_each_pair's_order": {"agree": 2, "disagree": 0, "too_close_to_tell": 1}, "mean_difference": -0.12, "mean_absolute_difference_as_percent_of_the_mean_size": 29.8, "mean_absolute_difference_in_changes_between_members_as_percent_of_their_mean_size": 30.0}}}]}